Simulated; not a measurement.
{"film": "amorphous Ga₂O₃", "defect": "an added H₂ molecule", "series": "H₂ molecules in amorphous Ga₂O₃, from site to site", "method": "Plane-wave PAW DFT in our DFT code, at the one k-point (¼, ¼, ¼) and at the film's own fixed lattice. r²SCAN found the structures, with the middle of a smooth cutoff at 330 eV in the searches and then at 540 eV. HSE06, DD-PBE0 and HISS are single points at those structures, at 510 eV. DD-PBE0 has 1/ε∞ = 0.307 of exact exchange, by the film's calculated ε∞, and HISS is a double range-separated hybrid. An even number of electrons was relaxed without spin, and then tested for a lower magnetic state in r²SCAN, but in the hybrids only at saddles with a narrow gap. \"HSE06, relaxed\" is no single point, but has each structure converged again in HSE06. At each charge DFT relaxed starting structures about the site, and for a full shell that stayed there a learned potential proposed more. The lowest form at the site was taken, which needn't be the lowest in the cell. Where hops were searched, it then settled, step by step, into any lower minimum that it reaches with its electrons kept, either over less than 0.2 eV or, if that minimum is no hop away, by a way no higher than its lowest hop. Values are for the settled form unless they say otherwise. Only intact H₂ was searched, and a split pair may lie lower. Its turning is treated as a harmonic vibration, which is crude in a wide void. A hop moves an O or H by over 1.5 Å to another site, or changes what an H is bonded to. It keeps any trapped electrons at every minimum and saddle on its way, and in r²SCAN has a barrier back of at least 0.15 eV. Its barrier is r²SCAN's highest saddle over the start, with no zero-point energy or correction for images. Where it has several, those within 0.1 eV of that one were tested too, and some lower ones, as where its prefactor is large. Its rate adds the waiting time over any of them that lengthens the wait by a quarter or more in some method. An untested one may still be the slowest. A rate is along that one way, and counts no time in any minimum but the start. A hop's end may fall further. A single hop may be undone, so these aren't the activation energies of diffusion. Climbing-image nudged elastic bands (NEBs) ran towards the likeliest neighbouring minima. A saddle was sought at each hump, and any that converged was relaxed down both sides, until saddles, or NEBs with no hump, joined the two ends, or a few rounds had run. The lowest hops found are given, with each sort of end in turn. Rates are from harmonic transition-state theory with quantum modes and no thermal expansion, times Skodje and Truhlar's tunnelling factor for a parabolic barrier. A prefactor is one saddle's rate divided by exp(−barrier/kT), so it includes the zero-point energy, which the barrier leaves out. Every method's rate has r²SCAN's prefactor, in which any other mode within 15 cm⁻¹ of zero counts as 15. The modes are the whole cell's, at the lower cutoff. Structures and charges are r²SCAN's. In, Ga and Zn count as bonded to O within 2.65, 2.35 and 2.5 Å, and to H within 2.45, 2.2 and 2.25. A bond to O is broken or made if it passes that by 0.15 Å on both sides. Coordinates are in Å from the O, the vacant site, the H or the middle of two H.", "film's_making": "The film is modelled by 8 cubic, periodic and stoichiometric cells of 180 atoms, with no surface and no hydrogen of their own. A learned potential cooled each from a melt, at 10 K/ps from 1,900 to 700 K, at no pressure. r²SCAN relaxed the cells to zero pressure, though a cube keeps a shear stress of about 1 GPa, and aged them: it put a vacancy (neutral, and +2) or a proton at each O, or a hydride beside each metal atom, relaxed, undid that and relaxed again, and kept any form that was over 0.04 eV lower with no O–O or metal–metal bond. A wider search can still find lower ones. A sputtered or ALD film isn't made so, and its structure may differ.", "known_errors": "At 34 sites r²SCAN's search was repeated with twice the effort and another seed. Of their 50 lowest barriers, 37 stayed within 0.05 eV. The rest moved by a median of 24%, and three several-fold, mostly as the defect began in another form. At the full cutoff and with opposite finite differences, 12 hops' r²SCAN prefactors moved by 0.08 of a decade (root mean square; 20%), but the harmonic approximation itself wasn't tested. Converged again in cells eight times as large, in r²SCAN at the lower cutoff, 61 barriers moved by 0.10 eV (root mean square; 12% of their mean), and most where the defect rearranges the film widely. Nine more had saddles whose filled level lay over r²SCAN's conduction edge or within 0.3 eV of it, and at least four of those ionised. Even with their electrons kept at the defect, the nine fell by 25% on average (17% in HSE06 at those structures), and two by over 75%. At the same structures, 31 r²SCAN barriers differed in VASP by 0.05 eV (root mean square; 6%). Against the RPA at the same structures, 36 barriers of defects with H were on average 12% lower in r²SCAN, and 7 to 8% in HSE06 and DD-PBE0, while HISS's scattered by 12%. For 24 of bare vacancies, the root mean square difference was 5% in HSE06 and DD-PBE0, 10% in r²SCAN and 14% in HISS.", "lab_check": "We found no measured barrier or rate that is known to be this defect's, so these values are unchecked. Models of films' anneals and transistors' drift that were built on like calculations have missed their tests against measurements.", "cell": {"atoms": "Ga72 O108", "side_Å": 12.91, "film's_density_g/cm³": 5.26}, "site": "cell 6, site 110, an O that was chosen beside its cell's widest void", "charges": [{"charge": "0", "start": {"hydrogen_is": "H₂", "hydrogen": [{"nearest_O_Å": 2.596, "other_H_Å": 0.746, "Bader_charge_e": 0.01}, {"nearest_O_Å": 2.624, "other_H_Å": 0.746, "Bader_charge_e": -0.02}]}, "search": "33 relaxations at neighbouring places, 33 NEBs and 28 saddles", "hops": [{"hop": "from H₂ to one H on metal and a hydroxyl", "saddles_on_the_way": 2, "H_moves_Å": [2.8, 1.31], "film's_change": {"furthest_move": "O by 1.50 Å", "move_over_0.5_Å": "2 O and 2 Ga", "bonds_broken": "4 Ga–O", "bonds_made": "2 Ga–O"}, "saddle": {"its_unstable_mode_moves_most": "H", "hydrogen": [{"nearest_O_Å": 1.28, "next_O_Å": 2.55, "between_those_O_Å": 2.79, "nearest_O's_metals": "Ga at 1.86 Å (5 O), Ga at 1.92 Å (5 O)", "other_H_Å": 0.944, "Bader_charge_e": 0.41}, {"nearest_O_Å": 2.218, "its_metals": "Ga at 1.79 Å (4 O)", "other_H_Å": 0.944, "Bader_charge_e": -0.39}], "atoms_within_3.5_Å_of_the_moving_H_xyz": "H 0.00 0.00 0.00; H -0.26 0.49 -0.76; O 0.17 -0.64 1.10; Ga -1.48 1.55 0.00; O -0.39 2.08 1.42; Ga 0.25 0.62 2.55; O -2.63 0.10 0.33; Ga 0.56 -2.45 0.93; O 2.68 0.88 0.05; Ga -2.15 -1.10 1.62; O 2.24 -2.15 -0.03; O 2.15 -0.40 -2.37; O -1.27 2.55 -1.57; O -1.42 -2.74 1.15; O 0.26 -2.91 -1.75; O -1.43 -0.39 3.14; Ga 2.63 1.33 -1.89", "imaginary_wavenumber_cm⁻¹": 679}, "end": {"hydrogen_is": "one H on metal and a hydroxyl", "hydrogen": [{"nearest_O_Å": 0.986, "next_O_Å": 1.78, "between_those_O_Å": 2.72, "nearest_O's_metals": "Ga at 1.90 Å (5 O), Ga at 2.00 Å (5 O)", "other_H_Å": 2.155, "Bader_charge_e": 0.62}, {"nearest_O_Å": 2.578, "its_metals": "Ga at 1.55 Å (3 O)", "other_H_Å": 2.155, "Bader_charge_e": -0.37}]}, "end_over_the_start_eV": {"r²SCAN": 0.14, "HSE06": -0.02, "DD-PBE0": -0.12, "HISS": -0.33, "HSE06, relaxed": 0.01}, "barrier_eV": {"r²SCAN": 0.77, "HSE06": 0.71, "DD-PBE0": 0.7, "HISS": 0.68, "HSE06, relaxed": 0.74}, "barrier's_range_across_methods": {"eV": 0.08, "percent_of_their_mean": 12}, "zero-point_change_eV": 0.04, "rates": {"100 °C": {"prefactor_THz": 2.1, "log10_of_the_rate_per_second": {"r²SCAN": 2.0, "HSE06": 2.7, "DD-PBE0": 2.9, "HISS": 3.1, "HSE06, relaxed": 2.3}, "range_in_decades": 1.1, "H's_rate_over_D's": 1.9}, "250 °C": {"prefactor_THz": 1.7, "log10_of_the_rate_per_second": {"r²SCAN": 4.8, "HSE06": 5.3, "DD-PBE0": 5.5, "HISS": 5.7, "HSE06, relaxed": 5.1}, "range_in_decades": 0.8, "H's_rate_over_D's": 1.9}, "400 °C": {"prefactor_THz": 1.4, "log10_of_the_rate_per_second": {"r²SCAN": 6.4, "HSE06": 6.8, "DD-PBE0": 6.9, "HISS": 7.0, "HSE06, relaxed": 6.6}, "range_in_decades": 0.6, "H's_rate_over_D's": 1.8}}}, {"hop": "from H₂ to one H on metal and a hydroxyl", "saddles_on_the_way": 1, "H_moves_Å": [2.1, 2.18], "film's_change": {"furthest_move": "O by 0.58 Å", "move_over_0.5_Å": "1 O", "bonds_broken": "2 Ga–O", "bonds_made": "1 Ga–O"}, "saddle": {"its_unstable_mode_moves_most": "H", "hydrogen": [{"nearest_O_Å": 2.215, "its_metals": "Ga at 1.77 Å (4 O)", "other_H_Å": 0.994, "Bader_charge_e": -0.4}, {"nearest_O_Å": 1.238, "next_O_Å": 2.44, "between_those_O_Å": 2.96, "nearest_O's_metals": "Ga at 1.84 Å (4 O), Ga at 1.86 Å (5 O)", "other_H_Å": 0.994, "Bader_charge_e": 0.44}], "atoms_within_3.5_Å_of_the_moving_H_xyz": "H 0.00 0.00 0.00; H 0.55 0.83 -0.02; O -0.44 -1.15 -0.10; Ga 0.87 0.67 -1.75; Ga 1.17 -2.10 -0.06; O -0.97 1.09 -1.95; O 2.00 -0.79 -1.28; O -1.71 1.64 0.84; Ga -1.80 -1.79 -1.16; Ga -2.43 1.29 -0.83; O -2.99 -0.45 -1.50; Ga -0.84 3.24 0.83; O 2.14 2.09 -1.79", "imaginary_wavenumber_cm⁻¹": 901}, "end": {"hydrogen_is": "one H on metal and a hydroxyl", "hydrogen": [{"nearest_O_Å": 2.507, "its_metals": "Ga at 1.58 Å (4 O)", "other_H_Å": 2.205, "Bader_charge_e": -0.43}, {"nearest_O_Å": 0.984, "next_O_Å": 2.04, "between_those_O_Å": 2.97, "nearest_O's_metals": "Ga at 1.88 Å (4 O), Ga at 1.93 Å (5 O)", "other_H_Å": 2.205, "Bader_charge_e": 0.65}]}, "end_over_the_start_eV": {"r²SCAN": 0.59, "HSE06": 0.57, "DD-PBE0": 0.6, "HISS": 0.66, "HSE06, relaxed": 0.6}, "barrier_eV": {"r²SCAN": 0.9, "HSE06": 0.92, "DD-PBE0": 0.96, "HISS": 1.05, "HSE06, relaxed": 0.95}, "barrier's_range_across_methods": {"eV": 0.15, "percent_of_their_mean": 15}, "zero-point_change_eV": 0.0, "rates": {"100 °C": {"prefactor_THz": 3.9, "log10_of_the_rate_per_second": {"r²SCAN": 0.4, "HSE06": 0.1, "DD-PBE0": -0.4, "HISS": -1.6, "HSE06, relaxed": -0.3}, "range_in_decades": 2.0, "H's_rate_over_D's": 2.2}, "250 °C": {"prefactor_THz": 2.0, "log10_of_the_rate_per_second": {"r²SCAN": 3.6, "HSE06": 3.4, "DD-PBE0": 3.0, "HISS": 2.2, "HSE06, relaxed": 3.1}, "range_in_decades": 1.4, "H's_rate_over_D's": 2.1}, "400 °C": {"prefactor_THz": 1.4, "log10_of_the_rate_per_second": {"r²SCAN": 5.4, "HSE06": 5.2, "DD-PBE0": 4.9, "HISS": 4.3, "HSE06, relaxed": 5.0}, "range_in_decades": 1.1, "H's_rate_over_D's": 2.0}}}, {"hop": "H₂ moves to another place", "saddles_on_the_way": 1, "H_moves_Å": [4.77, 5.68], "film's_change": {"furthest_move": "O by 0.14 Å"}, "saddle": {"its_unstable_mode_moves_most": "H", "hydrogen": [{"nearest_O_Å": 1.932, "other_H_Å": 0.75, "Bader_charge_e": 0.07}, {"nearest_O_Å": 2.055, "other_H_Å": 0.75, "Bader_charge_e": -0.09}], "atoms_within_3.5_Å_of_the_moving_H_xyz": "H 0.00 0.00 0.00; H 0.73 -0.18 -0.05; O -0.36 0.98 -1.77; Ga -0.53 -2.15 0.25; O -0.43 -1.27 1.89; Ga 0.88 0.04 2.16; Ga 0.11 2.32 -0.46; O 0.06 -2.00 -1.45; O 0.09 1.67 1.88; O 2.32 -0.12 1.04; Ga -0.75 -0.68 -2.49; O 1.86 2.54 -0.02; O -2.38 -2.11 0.20", "imaginary_wavenumber_cm⁻¹": 74}, "end": {"hydrogen_is": "H₂", "hydrogen": [{"nearest_O_Å": 2.31, "its_metals": "Ga at 2.18 Å (4 O)", "other_H_Å": 0.751, "Bader_charge_e": 0.04}, {"nearest_O_Å": 2.415, "its_metals": "Ga at 2.14 Å (4 O)", "other_H_Å": 0.751, "Bader_charge_e": -0.04}]}, "end_over_the_start_eV": {"r²SCAN": 0.4, "HSE06": 0.42, "DD-PBE0": 0.42, "HISS": 0.43, "HSE06, relaxed": 0.45}, "barrier_eV": {"r²SCAN": 1.87, "HSE06": 1.81, "DD-PBE0": 1.79, "HISS": 1.85, "HSE06, relaxed": 1.84}, "barrier's_range_across_methods": {"eV": 0.08, "percent_of_their_mean": 4}, "zero-point_change_eV": 0.11, "rates": {"100 °C": {"prefactor_THz": 0.077, "log10_of_the_rate_per_second": {"r²SCAN": -14.4, "HSE06": -13.6, "DD-PBE0": -13.3, "HISS": -14.1, "HSE06, relaxed": -14.0}, "range_in_decades": 1.0, "H's_rate_over_D's": 0.7}, "250 °C": {"prefactor_THz": 0.13, "log10_of_the_rate_per_second": {"r²SCAN": -6.9, "HSE06": -6.3, "DD-PBE0": -6.1, "HISS": -6.7, "HSE06, relaxed": -6.6}, "range_in_decades": 0.7, "H's_rate_over_D's": 0.9}, "400 °C": {"prefactor_THz": 0.17, "log10_of_the_rate_per_second": {"r²SCAN": -2.8, "HSE06": -2.3, "DD-PBE0": -2.2, "HISS": -2.6, "HSE06, relaxed": -2.6}, "range_in_decades": 0.6, "H's_rate_over_D's": 0.9}}}]}], "note_on_the_runs": "A run of rough relaxations has up to four, with the time of all and the steps of the longest.", "run_times": ["rough r²SCAN relaxations of a search, in our DFT code, 9 runs (182 atoms): 100 to 761 s each on 8 vCPUs (AMD EPYC).", "rough r²SCAN bands, with their saddles and descents, in our DFT code, 33 runs (182 atoms): 217 to 3,214 s each on 8 vCPUs (AMD EPYC).", "r²SCAN saddle search and single point, in our DFT code, 3 runs (182 atoms): 290 to 733 s each on 8 vCPUs (AMD EPYC, Intel Xeon).", "single points in HSE06, DD-PBE0, HISS, with the search for lower states, in our DFT code, 6 runs (182 atoms): 36 to 45 s each on one H200.", "HSE06 saddle search and single point, in our DFT code, 3 runs (182 atoms): 24 to 30 s each on one H200.", "r²SCAN relaxation and single point, in our DFT code, 3 runs (182 atoms): 276 to 356 s each on 8 vCPUs (AMD EPYC).", "HSE06 relaxation and single point, in our DFT code, 3 runs (182 atoms): 22 to 31 s each on one H200.", "the whole cell's rough r²SCAN force constants, by finite differences, in our DFT code, 4 runs (182 atoms): 185 to 220 s each on one H200."]}